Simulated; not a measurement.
{"material": "P4/mcc TaTe₄(100) on P6₃mc CdS(11-20)", "family": "metals on semiconductors and insulators", "design": {"substrate": "CdS", "film": "TaTe4", "fit": 1}, "method": "One abrupt interface between two stoichiometric slabs in vacuum, at 0 K, with the film strained to the substrate. Each crystal was relaxed beforehand in r²SCAN+rVV10 in VASP. The learned potential PET-MAD ranked its faces and endings, and with D3 chose the arrangement, and but for a ferromagnet set the film's thinning and inner displacements and each slab's far face, which DFT holds as they are. r²SCAN+rVV10 in our DFT code (PAW, 480 eV, dipole correction) relaxed up to 6 Å on each side of the interface, and the same atoms of each slab alone, for up to three pairs of endings. The values are those of the pair with the highest work of separation less what its two cuts cost in the potential. Band edges are those of the unstrained bulk crystals in HSE06, plus any spin–orbit shift from r²SCAN in VASP, lined up by the atoms' potentials in each slab's middle, and followed to the interface along any field there.", "check_against_measurements": {"summary": "The barriers were compared with published measurements on 249 pairs, whatever face was measured and with a pair's two barriers related by its measured gap, and were 0.45 eV off for electrons and 0.53 for holes (root mean square), with the largest misses on wide gaps. Their differences between two substrates under one metal beat predicting none, though for electrons only narrowly without the gaps of over 5 eV, but those between two metals on one substrate didn't: they were 0.44 eV off against 0.38, though 70% of those measured at 0.2 eV or more had the right sign. The works were compared with those of 62 pairs, mostly from liquid drops on ceramics or glass and then raised by 28% (the median by which the solid metals' calculated surface energies exceed their liquids' measured surface tensions), and were 0.76 J/m² too high on average, most of all on nitrides, SiC and diamond, and their differences were worse than predicting none (1.04 against 0.54 J/m²). The dipole is unchecked. Where two metals' barriers were calculated to differ by 0.65 eV or more, the measured difference was typically a third of that, so a ranking of metals is the calculation's, and may not hold in real contacts. The 25 electron barriers that were calculated at 0.6 eV or less, with 1.5 eV or more for holes, were 0.5 eV too low on average. About a fifth of the library was added after this comparison: most of its magnets, ordered alloys and semimetals, every crystal of over 24 atoms, and those with Pr, Nd or a noble gas. Eleven electron barriers with those metals, seven of them Cr's, were then 0.77 eV off, or 0.43 without Cr on BN, which was 2.2 eV too low. Three more were stopped unfinished.", "properties": {"electron barrier": {"bar": "missed, with an error in a change of substrate of 0.63 eV, against a bar of 0.40 and 1.31 for predicting no change", "least_change_taken_as_resolved": "0.65 eV"}, "hole barrier": {"bar": "missed, with an error in a change of substrate of 0.80 eV, against a bar of 0.40 and 1.71 for predicting no change", "least_change_taken_as_resolved": "0.8 eV"}}, "failed": {"a barrier's change between two metals on one substrate": "an error of 0.44 eV, against a bar of 0.40 and 0.38 for predicting no change", "work of separation": "an error in a change of 1.04 J/m², against a bar of 0.45 and 0.54 for predicting no change"}}, "known_limit": "Against measurements of liquid metals on crystals with a gap, this method's works of separation did worse than predicting no change. They are those of ideal, clean faces, and can be many times the measured ones, above all on diamond, SiC and nitrides.", "warnings": ["Nothing tests whether the two crystals would react, or whether this interface could be grown. Other faces, endings or oxygen contents can give very different values."], "substrate": {"formula": "CdS", "space_group": "P6_3mc", "lattice_lengths_A": [4.149, 4.149, 6.761], "face": "(11-20)", "cells_in_the_ending": 1, "outer_planes_before_relaxing": "Cd₂S₂, Cd₂S₂ at 2.1 Å", "hse06_gap_eV": 2.19, "spin_orbit_coupling_included": true, "bare_ionisation_energy_eV": 6.67, "bare_electron_affinity_eV": 4.48}, "film": {"formula": "TaTe4", "space_group": "P4/mcc", "lattice_lengths_A": [6.552, 6.552, 6.866], "face": "(100)", "cells_in_the_ending": 1, "outer_planes_before_relaxing": "Te₂, Te₂ at 1.2 Å, Ta₂ at 2.1 Å", "bare_work_function_eV": 4.62}, "fit": "1 cell of TaTe₄(100) on 1 of CdS(11-20), with [010] along [0001], in 48.6 Å² and 56 atoms; the film is strained by +4.7% and +3.2% in the plane and −0.8% along its normal", "values": {"electron_barrier_eV": 0.59, "hole_barrier_eV": 1.6, "work_of_separation_J_per_m2": 0.42, "shortest_distance_across_A": 2.87, "interface_dipole_eV": -0.46}, "standard_errors": {}, "definitions": {"electron_barrier_eV": "The substrate's conduction edge less the Fermi level.", "hole_barrier_eV": "The Fermi level less the substrate's valence edge.", "work_of_separation_J_per_m2": "The energy to part the interface into two relaxed slabs, with the film still strained.", "shortest_distance_across_A": "The shortest distance between an atom of the substrate and one of the film.", "interface_dipole_eV": "How far joining raises the film's levels against the substrate's, from where a common vacuum level puts them."}, "search": ["the learned potential PET-MAD, with D3's dispersion, relaxed 32 placings, and has a work of separation of 0.43 J/m² for this one", "CdS ends, before relaxing and in one cell of its face, in Cd₂S₂, Cd₂S₂ at 2.1 Å", "TaTe₄ ends, before relaxing and in one cell of its face, in Te₂, Te₂ at 1.2 Å, Ta₂ at 2.1 Å"], "other_endings": [], "bonding": "shortest distance across 2.87 Å (Te–S, the film's atom first); contacts within 1.17 times their covalent radii and 0.7 Å of both atoms' shortest: Te–Cd 2.1 per nm² at 2.92 Å", "structure": {"cell_A": [[6.761, 0.0, 0.0], [0.0, 7.187, 0.0], [0.0, 0.0, 43.2]], "symbols": "Cd Cd S S Cd Cd S S Cd Cd S S Cd Cd S S Cd Cd S S Cd Cd S S Cd Cd S S Cd Cd S S Cd Cd S S Te Te Te Te Ta Ta Te Te Te Te Te Te Te Te Ta Ta Te Te Te Te", "substrate_atoms": 36, "positions_from_the_learned_potential_A": [[6.43, 4.38, 7.42], [3.05, 2.8, 7.42], [4.12, 4.92, 6.8], [0.74, 2.27, 6.8], [6.75, 1.17, 8.92], [3.37, 6.02, 8.92], [4.19, 1.24, 9.02], [0.81, 5.95, 9.02], [6.74, 4.77, 11.11], [3.36, 2.42, 11.11], [4.19, 4.81, 11.04], [0.81, 2.37, 11.04], [0.0, 1.2, 13.14], [3.38, 5.99, 13.14], [4.22, 1.2, 13.14], [0.84, 5.99, 13.14], [0.0, 4.79, 15.21], [3.38, 2.4, 15.21], [4.22, 4.79, 15.21], [0.84, 2.4, 15.21], [0.0, 1.2, 17.29], [3.38, 5.99, 17.29], [4.22, 1.2, 17.29], [0.84, 5.99, 17.29], [6.76, 4.78, 19.32], [3.36, 2.39, 19.33], [4.21, 4.78, 19.36], [0.82, 2.39, 19.38], [6.76, 1.22, 21.49], [3.35, 5.98, 21.42], [4.21, 1.17, 21.37], [0.81, 5.99, 21.43], [6.6, 4.45, 23.12], [3.22, 2.39, 23.33], [4.17, 4.78, 23.5], [0.76, 2.27, 23.64], [3.26, 1.33, 36.4], [4.46, 4.92, 36.4], [5.95, 1.33, 35.31], [1.77, 4.92, 35.31], [3.86, 3.13, 34.23], [3.86, 6.73, 34.23], [1.7, 1.33, 33.4], [6.01, 4.93, 33.4], [4.89, 1.33, 32.17], [2.83, 4.92, 32.17], [2.92, 1.33, 30.09], [4.72, 4.93, 29.93], [6.14, 1.33, 28.85], [1.8, 4.93, 28.62], [3.91, 2.86, 27.93], [3.9, 7.0, 27.93], [1.72, 1.32, 26.93], [5.87, 4.93, 27.01], [4.62, 1.34, 25.66], [2.92, 4.94, 26.03]], "relaxed_positions_A": [[6.43, 4.38, 7.42], [3.05, 2.8, 7.42], [4.12, 4.92, 6.8], [0.74, 2.27, 6.8], [6.75, 1.17, 8.92], [3.37, 6.02, 8.92], [4.19, 1.24, 9.02], [0.81, 5.95, 9.02], [6.74, 4.77, 11.11], [3.36, 2.42, 11.11], [4.19, 4.81, 11.04], [0.81, 2.37, 11.04], [0.0, 1.2, 13.14], [3.38, 5.99, 13.14], [4.22, 1.2, 13.14], [0.84, 5.99, 13.14], [0.0, 4.79, 15.21], [3.38, 2.4, 15.21], [4.22, 4.79, 15.21], [0.84, 2.4, 15.21], [0.0, 1.2, 17.29], [3.38, 5.99, 17.29], [4.22, 1.2, 17.29], [0.84, 5.99, 17.29], [6.76, 4.79, 19.35], [3.36, 2.41, 19.33], [4.22, 4.79, 19.36], [0.83, 2.39, 19.37], [6.77, 1.22, 21.48], [3.36, 5.99, 21.44], [4.23, 1.18, 21.36], [0.82, 5.98, 21.44], [6.63, 4.47, 23.19], [3.26, 2.43, 23.32], [4.19, 4.8, 23.51], [0.8, 2.26, 23.61], [3.2, 1.33, 36.43], [4.4, 4.92, 36.43], [5.89, 1.33, 35.34], [1.71, 4.92, 35.35], [3.8, 3.13, 34.26], [3.8, 6.73, 34.26], [1.64, 1.33, 33.43], [5.95, 4.93, 33.44], [4.83, 1.33, 32.21], [2.77, 4.92, 32.2], [2.89, 1.33, 30.08], [4.67, 4.92, 29.91], [6.14, 1.32, 28.9], [1.75, 4.92, 28.62], [3.9, 2.81, 27.91], [3.9, 7.02, 27.92], [1.65, 1.31, 26.95], [5.88, 4.92, 27.09], [4.64, 1.32, 25.66], [2.91, 4.94, 26.07]], "largest_force_eV_per_A": 0.032}, "run_times": ["structure search with the learned potential PET-MAD and D3 (56 atoms): 167 s on 16 vCPUs (AMD EPYC).", "r²SCAN+rVV10 potentials and edges of a bulk crystal in our DFT code (4 atoms): 5 s on 16 vCPUs (Intel Xeon).", "HSE06 band edges of a bulk crystal in our DFT code (4 atoms): 23 s on 16 vCPUs (Intel Xeon).", "r²SCAN+rVV10 relaxation of a slab in our DFT code, 3 runs (20 to 56 atoms): 16 to 102 s each on 16 vCPUs (AMD EPYC).", "r²SCAN+rVV10 single point of a slab in our DFT code, 3 runs (20 to 56 atoms): 44 to 170 s each on 16 vCPUs (AMD EPYC, Intel Xeon)."]}